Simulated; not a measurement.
{"material": "C2/c Cu₆Sn₅(001) on F-43m AlP(100)", "family": "metals on semiconductors and insulators", "design": {"substrate": "AlP", "film": "Cu6Sn5", "fit": 1}, "method": "One abrupt interface between two stoichiometric slabs in vacuum, at 0 K, with the film strained to the substrate. Indices are on the axes of each space group's standard setting. Each crystal was relaxed beforehand in r²SCAN+rVV10 in VASP. The learned potential PET-MAD ranked its faces and endings, and with D3 chose the arrangement, and but for magnetic metals and some other magnets set the film's thinning and inner displacements and each slab's far face, which DFT holds as they are. r²SCAN+rVV10 in our DFT code (PAW, 480 eV, dipole correction) relaxed up to 6 Å on each side of the interface, and the same atoms of each slab alone, for up to three pairs of endings. The values are those of the pair with the highest work of separation less the cost of its two cuts, which is the potential's less what the bare slabs gain in DFT. Band edges are those of the unstrained bulk crystals in HSE06, plus any spin–orbit shift from r²SCAN in VASP, lined up by the atoms' potentials in each slab's middle, and followed to the interface along any field there.", "check_against_measurements": {"summary": "The barriers were compared with published measurements on 249 pairs, whatever face was measured and with a pair's two barriers related by its measured gap, and were 0.45 eV off for electrons and 0.53 for holes (root mean square), with the largest misses on wide gaps. Their differences between two substrates under one metal beat predicting none, though for electrons only narrowly without the gaps of over 5 eV, but those between two metals on one substrate didn't: they were 0.44 eV off against 0.38, though 70% of those measured at 0.2 eV or more had the right sign. The works were compared with those of 62 pairs, mostly from liquid drops on ceramics or glass and then raised by 28% (the median by which the solid metals' calculated surface energies exceed their liquids' measured surface tensions), and were 0.76 J/m² too high on average, most of all on nitrides, SiC and diamond, and their differences were worse than predicting none (1.04 against 0.54 J/m²). The dipole is unchecked. Where two metals' barriers were calculated to differ by 0.65 eV or more, the measured difference was typically a third of that, so a ranking of metals is the calculation's, and may not hold in real contacts. The 25 electron barriers that were calculated at 0.6 eV or less, with 1.5 eV or more for holes, were 0.5 eV too low on average. About a fifth of the library was added after this comparison: most of its magnets, ordered alloys and semimetals, every crystal of over 24 atoms, and those with Pr, Nd or a noble gas. Eleven electron barriers with those metals, seven of them Cr's, were then 0.77 eV off, or 0.43 without Cr on BN, which was 2.2 eV too low. Three more were stopped unfinished.", "properties": {"electron barrier": {"bar": "missed, with an error in a change of substrate of 0.63 eV, against a bar of 0.40 and 1.31 for predicting no change", "least_change_taken_as_resolved": "0.65 eV"}, "hole barrier": {"bar": "missed, with an error in a change of substrate of 0.80 eV, against a bar of 0.40 and 1.71 for predicting no change", "least_change_taken_as_resolved": "0.8 eV"}}, "failed": {"a barrier's change between two metals on one substrate": "an error of 0.44 eV, against a bar of 0.40 and 0.38 for predicting no change", "work of separation": "an error in a change of 1.04 J/m², against a bar of 0.45 and 0.54 for predicting no change"}}, "known_limit": "Against measurements of liquid metals on crystals with a gap, this method's works of separation did worse than predicting no change. They are those of ideal, clean faces, and can be many times the measured ones, above all on diamond, SiC and nitrides. Our DFT code often warns that a k-mesh, which is shifted off Γ, lacks the crystal's symmetry. For 107 bulk crystals with that warning, the HSE06 gaps were within 0.1 eV of VASP's. Its effect on the slabs is untested.", "warnings": ["AlP's bare levels, and so the dipole, are those of its partly filled plane, and may be far from a real surface's.", "Nothing tests whether the two crystals would react, or whether this interface could be grown. Other faces, endings or oxygen contents can give very different values."], "caution": "Some of these results are doubtful; see the notes after them.", "substrate": {"formula": "AlP", "space_group": "F-43m", "lattice_lengths_A": [5.464, 5.464, 5.464], "face": "(100)", "cells_in_the_ending": 2, "outer_planes_before_relaxing": "Al, P₂ at 1.4 Å, Al₂ at 2.7 Å", "hse06_gap_eV": 2.27, "r2scan_rvv10_gap_without_spin_orbit_coupling_eV": 1.86, "spin_orbit_coupling_included": false, "bare_ionisation_energy_eV": 6.11, "bare_electron_affinity_eV": 3.85}, "film": {"formula": "Cu6Sn5", "space_group": "C2/c", "lattice_lengths_A": [10.944, 7.237, 9.824], "face": "(001)", "cells_in_the_ending": 1, "outer_planes_before_relaxing": "Cu, Sn at 0.3 Å, Cu at 0.9 Å, CuSn at 1.4 Å", "note": "The lattice lengths are the unstrained crystal's, and the bare levels the strained film's.", "bare_work_function_eV": 4.48}, "fit": "3 cells of Cu₆Sn₅(001) on 8 of AlP(100), with [100] along [001], in 119.4 Å² and 211 atoms; the film is strained by +0.7% and −0.1% in the plane and −0.1% along its normal", "values": {"electron_barrier_eV": 0.94, "hole_barrier_eV": 1.32, "work_of_separation_J_per_m2": 1.58, "shortest_distance_across_A": 2.25, "interface_dipole_eV": -0.31}, "standard_errors": {"work_of_separation_J_per_m2": 0.13, "electron_barrier_eV": 0.03, "hole_barrier_eV": 0.03, "interface_dipole_eV": 0.6, "shortest_distance_across_A": 0.01}, "definitions": {"electron_barrier_eV": "The substrate's conduction edge less the Fermi level.", "hole_barrier_eV": "The Fermi level less the substrate's valence edge.", "work_of_separation_J_per_m2": "The energy to part the interface into two relaxed slabs, with the film still strained.", "shortest_distance_across_A": "The shortest distance between an atom of the substrate and one of the film.", "interface_dipole_eV": "How far joining raises the film's levels against the substrate's, from where a common vacuum level puts them.", "standard_errors": "Rough allowances for tied endings, a field in a slab, charge in r²SCAN's bands or a semimetal's gap on the k-mesh. They aren't statistical, and leave out the method's own error."}, "search": ["the learned potential PET-MAD, with D3's dispersion, relaxed 96 placings of 6 pairs of endings, and has a work of separation of 1.70 J/m² for this one", "AlP(100) is made neutral by a partly filled outer plane, and ends, before relaxing and in 2 cells of its face, in Al, P₂ at 1.4 Å, Al₂ at 2.7 Å", "Cu₆Sn₅ ends, before relaxing and in one cell of its face, in Cu, Sn at 0.3 Å, Cu at 0.9 Å, CuSn at 1.4 Å"], "other_endings": ["in the same DFT with AlP ending in P, Al₂ at 1.4 Å, P₂ at 2.7 Å, which ranks 0.04 J/m² behind: electron barrier 0.87 eV, hole barrier 1.39 eV, dipole −1.50 eV and work of separation 1.84 J/m² (its joined cell's furthest atom, of Cu, moved 1.79 Å; less sure, for states deep in a bare slab's gap and a rearranged joined cell)", "in the same DFT with Cu₆Sn₅ ending in Cu, CuSn at 0.9 Å, Sn at 1.3 Å, Cu at 2.1 Å, which ranks 0.11 J/m² behind: electron barrier 0.94 eV, hole barrier 1.32 eV, dipole −0.30 eV and work of separation 1.50 J/m² (its joined cell's furthest atom, of Cu, moved 1.51 Å; less sure, for a rearranged joined cell and a rearranged bare slab)", "another pair of endings ties with the first, in this ranking or in the potential's alone, so its values could have come first"], "bonding": "shortest distance across 2.25 Å (Cu–P, the film's atom first); contacts within 1.17 times their covalent radii and 0.7 Å of both atoms' shortest: Cu–P 5.9 per nm² at 2.25–2.74 Å, Cu–Al 7.5 per nm² at 2.36–2.77 Å, Sn–P 2.5 per nm² at 2.58–2.62 Å, Sn–Al 2.5 per nm² at 2.73–2.91 Å", "structure": {"cell_A": [[-7.727, -7.727, 0.0], [3.863, -11.59, 0.0], [0.0, 0.0, 46.08]], "symbols": "Al P P Al Al P P Al Al P P Al Al P P Al Al P P Al Al P P Al Al P P Al Al P P Al Al P P Al Al P P Al Al P P Al Al P P Al Al P P Al Al P P Al Al P P Al Al P P Al Al P P Al Al P P Al Al P P Al Al P P Al Al P P Al Al P P Al Al P P Al Al P P Al Al P P Al Al P P Al Al P P Al Al P P Al Sn Cu Sn Cu Sn Cu Cu Sn Cu Sn Cu Sn Cu Sn Cu Sn Cu Cu Sn Cu Sn Cu Sn Cu Sn Cu Sn Cu Cu Sn Cu Sn Cu Sn Cu Sn Cu Sn Cu Cu Sn Cu Sn Cu Sn Cu Sn Cu Sn Cu Cu Sn Cu Sn Cu Sn Cu Sn Cu Sn Cu Cu Sn Cu Sn Cu Sn Cu Sn Cu Sn Cu Cu Sn Cu Sn Cu Sn Cu Sn Cu Sn Cu Cu Sn Cu Sn Cu Sn Cu Sn Cu Sn Cu Cu Sn Cu Sn Cu", "substrate_atoms": 112, "positions_from_the_learned_potential_A": [[-1.93, -9.66, 7.14], [-5.79, -7.97, 7.11], [-1.93, -7.47, 7.11], [-3.86, -11.59, 8.52], [-3.86, -7.73, 8.52], [-3.88, -5.8, 9.91], [-3.85, -9.66, 9.91], [-5.79, -5.79, 11.29], [-5.8, -9.66, 11.26], [-5.8, -7.73, 12.64], [-1.93, -7.73, 12.64], [-7.73, -7.73, 14.0], [-3.86, -7.73, 14.0], [-3.86, -5.8, 15.37], [-3.86, -9.66, 15.37], [-1.93, -9.66, 16.73], [-5.8, -9.66, 16.73], [-5.8, -7.73, 18.1], [-1.93, -7.73, 18.1], [0.0, -0.02, 19.47], [-3.87, -7.72, 19.44], [-3.83, -5.8, 20.8], [-3.91, -9.64, 20.83], [-5.77, -5.78, 22.13], [-5.8, -9.65, 22.26], [-5.93, -7.64, 23.59], [-1.89, -7.68, 23.49], [-3.87, -7.11, 24.58], [-5.79, -13.52, 7.14], [-1.93, -4.11, 7.11], [-5.79, -11.34, 7.11], [0.0, -7.73, 8.52], [-0.0, -3.87, 8.52], [-0.02, -1.93, 9.91], [0.02, -5.8, 9.91], [-1.93, -1.93, 11.29], [-1.93, -5.8, 11.26], [-1.93, -3.86, 12.64], [-5.8, -11.59, 12.64], [-3.86, -3.86, 14.0], [0.0, -3.86, 14.0], [0.0, -1.93, 15.37], [0.0, -5.8, 15.37], [1.93, -5.8, 16.73], [-1.93, -5.8, 16.73], [-1.93, -3.86, 18.1], [-5.8, -11.59, 18.1], [0.01, -15.41, 19.48], [0.01, -3.84, 19.47], [-0.01, -1.93, 20.88], [0.08, -5.79, 20.8], [1.97, -13.48, 22.33], [-1.86, -5.78, 22.1], [-1.9, -3.92, 23.5], [-5.6, -11.68, 23.6], [0.09, -4.28, 24.68], [-1.93, -1.93, 7.14], [-1.93, -11.84, 7.11], [1.93, -11.34, 7.11], [-3.86, -3.86, 8.52], [-0.0, -11.59, 8.52], [-0.02, -9.66, 9.91], [0.02, -13.52, 9.91], [-1.93, -9.66, 11.29], [-1.93, -13.52, 11.26], [-1.93, -11.59, 12.64], [1.93, -11.59, 12.64], [-3.86, -11.59, 14.0], [-0.0, -11.59, 14.0], [-0.0, -9.66, 15.37], [0.0, -13.52, 15.37], [-1.93, -1.93, 16.73], [-1.93, -13.52, 16.73], [-1.93, -11.59, 18.1], [1.93, -11.59, 18.1], [-3.88, -11.57, 19.45], [0.0, -11.61, 19.46], [-0.03, -9.68, 20.8], [0.03, -13.49, 20.9], [-1.96, -9.63, 22.14], [-2.01, -13.43, 22.13], [-2.17, -11.52, 23.5], [1.97, -11.55, 23.78], [-0.24, -11.72, 24.66], [-5.79, -5.79, 7.14], [1.93, -7.97, 7.11], [-1.93, -15.2, 7.11], [-7.73, -7.73, 8.52], [-3.86, -15.46, 8.52], [-3.88, -13.52, 9.91], [-3.85, -17.39, 9.91], [-5.79, -13.52, 11.29], [1.93, -9.66, 11.26], [1.93, -7.73, 12.64], [-1.93, -15.45, 12.64], [-0.0, -7.73, 14.0], [-3.86, -15.45, 14.0], [-3.86, -13.52, 15.37], [-3.86, -17.39, 15.37], [-1.93, -17.39, 16.73], [1.93, -9.66, 16.73], [1.93, -7.73, 18.1], [-1.93, -15.45, 18.1], [0.01, -7.74, 19.45], [-3.87, -15.49, 19.44], [-3.88, -13.54, 20.75], [-3.89, -17.4, 20.83], [-5.73, -13.59, 22.19], [1.88, -9.76, 22.19], [1.87, -7.85, 23.52], [-2.03, -15.38, 23.41], [-3.88, -16.14, 24.63], [-0.83, -15.05, 38.97], [2.91, -9.39, 38.52], [-0.94, -11.6, 38.6], [-3.14, -15.47, 37.71], [2.17, -11.71, 37.59], [-1.65, -13.66, 36.79], [-3.69, -17.69, 36.34], [0.91, -14.48, 36.37], [0.03, -12.0, 35.94], [-0.61, -9.47, 35.36], [1.86, -10.48, 35.06], [-2.13, -12.76, 34.25], [-4.25, -16.59, 34.0], [1.3, -12.71, 33.71], [-2.62, -14.99, 32.94], [1.17, -9.56, 32.62], [-0.84, -13.43, 32.02], [-2.25, -2.62, 31.57], [-1.69, -10.91, 31.57], [0.83, -11.76, 31.12], [-0.5, -0.82, 30.62], [2.38, -9.93, 30.25], [0.11, -13.85, 29.4], [-3.75, -16.03, 29.17], [0.21, -10.48, 28.83], [-2.12, -14.4, 28.08], [3.31, -10.63, 27.85], [-0.53, -12.69, 26.96], [-1.08, -10.23, 26.56], [-1.87, -1.89, 26.94], [1.36, -10.99, 26.25], [-0.85, -15.03, 25.67], [-3.83, -18.67, 25.07], [-5.98, -9.9, 38.97], [-2.24, -4.24, 38.52], [-6.09, -6.45, 38.6], [-0.56, -2.59, 37.71], [-2.98, -6.56, 37.59], [-6.8, -8.51, 36.79], [-1.11, -4.81, 36.34], [-4.25, -9.33, 36.37], [-5.12, -6.85, 35.94], [-1.9, -15.91, 35.36], [-3.29, -5.33, 35.06], [-7.28, -7.61, 34.25], [-1.68, -3.71, 34.0], [-3.85, -7.56, 33.71], [-0.04, -2.12, 32.94], [-3.98, -4.41, 32.62], [-5.99, -8.27, 32.02], [-3.54, -9.06, 31.57], [-2.97, -17.35, 31.57], [-4.33, -6.61, 31.12], [-1.75, -7.34, 30.53], [-2.77, -4.82, 30.28], [-4.98, -8.79, 29.45], [-1.16, -3.2, 29.28], [-5.04, -5.27, 28.95], [0.43, -1.52, 28.33], [-1.84, -5.54, 27.93], [-5.77, -7.42, 27.33], [-2.73, -16.69, 26.74], [-3.26, -8.57, 26.84], [-4.05, -5.85, 26.58], [-6.14, -9.61, 25.91], [-2.29, -4.33, 25.66], [0.46, -8.61, 38.97], [-3.53, -10.68, 38.52], [0.35, -5.16, 38.6], [-1.85, -9.03, 37.71], [-4.27, -13.0, 37.59], [-0.36, -7.22, 36.79], [-2.4, -11.25, 36.34], [2.19, -8.04, 36.37], [1.32, -5.56, 35.94], [0.67, -3.03, 35.36], [-4.58, -11.77, 35.06], [-0.84, -6.32, 34.25], [-2.96, -10.15, 34.0], [-5.14, -13.99, 33.71], [-1.33, -8.55, 32.94], [-5.27, -10.85, 32.62], [0.45, -6.99, 32.02], [-4.83, -15.5, 31.57], [-0.4, -4.47, 31.57], [-5.61, -13.05, 31.12], [-3.03, -13.74, 30.52], [-3.98, -11.29, 30.14], [1.39, -7.44, 29.36], [-2.39, -9.68, 29.13], [-6.24, -11.79, 28.92], [-0.84, -8.02, 28.04], [-3.09, -11.9, 27.54], [0.57, -6.18, 26.94], [-0.12, -3.74, 26.98], [-4.51, -14.63, 26.91], [-5.49, -12.23, 26.27], [-0.04, -8.11, 25.29], [-3.81, -11.04, 25.0]], "relaxed_positions_A": [[-1.93, -9.66, 7.14], [-5.79, -7.97, 7.11], [-1.93, -7.47, 7.11], [-3.86, -11.59, 8.52], [-3.86, -7.73, 8.52], [-3.88, -5.8, 9.91], [-3.85, -9.66, 9.91], [-5.79, -5.79, 11.29], [-5.8, -9.66, 11.26], [-5.8, -7.73, 12.64], [-1.93, -7.73, 12.64], [-7.73, -7.73, 14.0], [-3.86, -7.73, 14.0], [-3.86, -5.8, 15.37], [-3.86, -9.66, 15.37], [-1.93, -9.66, 16.73], [-5.8, -9.66, 16.73], [-5.8, -7.73, 18.1], [-1.93, -7.73, 18.1], [0.0, -0.02, 19.48], [-3.87, -7.72, 19.45], [-3.83, -5.79, 20.81], [-3.9, -9.64, 20.83], [-5.77, -5.77, 22.15], [-5.79, -9.64, 22.26], [-5.91, -7.64, 23.6], [-1.86, -7.69, 23.49], [-3.84, -7.19, 24.59], [-5.79, -13.52, 7.14], [-1.93, -4.11, 7.11], [-5.79, -11.34, 7.11], [0.0, -7.73, 8.52], [-0.0, -3.87, 8.52], [-0.02, -1.93, 9.91], [0.02, -5.8, 9.91], [-1.93, -1.93, 11.29], [-1.93, -5.8, 11.26], [-1.93, -3.86, 12.64], [-5.8, -11.59, 12.64], [-3.86, -3.86, 14.0], [0.0, -3.86, 14.0], [0.0, -1.93, 15.37], [0.0, -5.8, 15.37], [1.93, -5.8, 16.73], [-1.93, -5.8, 16.73], [-1.93, -3.86, 18.1], [-5.8, -11.59, 18.1], [0.01, -15.42, 19.49], [0.01, -3.84, 19.48], [-0.01, -1.92, 20.9], [0.08, -5.79, 20.8], [1.95, -13.46, 22.34], [-1.85, -5.78, 22.11], [-1.96, -3.91, 23.5], [-5.6, -11.67, 23.61], [0.06, -3.96, 24.64], [-1.93, -1.93, 7.14], [-1.93, -11.84, 7.11], [1.93, -11.34, 7.11], [-3.86, -3.86, 8.52], [-0.0, -11.59, 8.52], [-0.02, -9.66, 9.91], [0.02, -13.52, 9.91], [-1.93, -9.66, 11.29], [-1.93, -13.52, 11.26], [-1.93, -11.59, 12.64], [1.93, -11.59, 12.64], [-3.86, -11.59, 14.0], [0.0, -11.59, 14.0], [0.0, -9.66, 15.37], [0.0, -13.52, 15.37], [-1.93, -1.93, 16.73], [-1.93, -13.52, 16.73], [-1.93, -11.59, 18.1], [1.93, -11.59, 18.1], [-3.88, -11.58, 19.46], [-0.0, -11.61, 19.46], [-0.02, -9.68, 20.81], [0.02, -13.48, 20.9], [-1.96, -9.65, 22.15], [-2.0, -13.42, 22.15], [-2.19, -11.52, 23.53], [1.96, -11.55, 23.8], [-0.25, -11.57, 24.7], [-5.79, -5.79, 7.14], [1.93, -7.97, 7.11], [-1.93, -15.2, 7.11], [-7.73, -7.73, 8.52], [-3.86, -15.46, 8.52], [-3.88, -13.52, 9.91], [-3.85, -17.39, 9.91], [-5.79, -13.52, 11.29], [1.93, -9.66, 11.26], [1.93, -7.73, 12.64], [-1.93, -15.45, 12.64], [0.0, -7.73, 14.0], [-3.86, -15.45, 14.0], [-3.86, -13.52, 15.37], [-3.86, -17.39, 15.37], [-1.93, -17.39, 16.73], [1.93, -9.66, 16.73], [1.93, -7.73, 18.1], [-1.93, -15.45, 18.1], [0.01, -7.74, 19.46], [-3.87, -15.49, 19.45], [-3.88, -13.55, 20.77], [-3.89, -17.4, 20.85], [-5.74, -13.58, 22.21], [1.88, -9.77, 22.21], [1.86, -7.84, 23.54], [-2.01, -15.37, 23.46], [-3.89, -16.08, 24.66], [-0.84, -15.07, 39.04], [2.9, -9.4, 38.58], [-0.94, -11.62, 38.67], [-3.14, -15.49, 37.78], [2.17, -11.72, 37.66], [-1.66, -13.68, 36.85], [-3.69, -17.71, 36.4], [0.9, -14.49, 36.44], [0.02, -12.02, 36.01], [-0.62, -9.49, 35.43], [1.86, -10.49, 35.12], [-2.14, -12.77, 34.31], [-4.26, -16.6, 34.07], [1.3, -12.72, 33.78], [-2.62, -15.01, 33.01], [1.17, -9.58, 32.68], [-0.84, -13.44, 32.09], [-2.26, -2.63, 31.64], [-1.69, -10.93, 31.64], [0.82, -11.78, 31.19], [-0.5, -0.86, 30.67], [2.4, -9.96, 30.32], [0.1, -13.88, 29.47], [-3.75, -16.05, 29.21], [0.22, -10.47, 28.91], [-2.13, -14.42, 28.13], [3.32, -10.62, 27.88], [-0.54, -12.68, 27.02], [-1.03, -10.18, 26.64], [-1.9, -1.94, 27.0], [1.36, -11.02, 26.34], [-0.84, -15.05, 25.74], [-3.82, -18.62, 25.06], [-5.99, -9.92, 39.04], [-2.25, -4.25, 38.58], [-6.1, -6.47, 38.67], [-0.56, -2.61, 37.78], [-2.98, -6.57, 37.66], [-6.81, -8.53, 36.85], [-1.12, -4.83, 36.4], [-4.25, -9.34, 36.44], [-5.13, -6.87, 36.01], [-1.91, -15.92, 35.43], [-3.29, -5.34, 35.12], [-7.29, -7.62, 34.31], [-1.68, -3.73, 34.07], [-3.85, -7.57, 33.78], [-0.05, -2.13, 33.01], [-3.98, -4.43, 32.68], [-5.99, -8.29, 32.09], [-3.54, -9.07, 31.64], [-2.98, -17.36, 31.64], [-4.33, -6.63, 31.19], [-1.76, -7.36, 30.59], [-2.78, -4.83, 30.32], [-5.0, -8.82, 29.54], [-1.13, -3.24, 29.34], [-5.04, -5.31, 28.98], [0.41, -1.54, 28.37], [-1.85, -5.56, 27.95], [-5.77, -7.45, 27.46], [-2.72, -16.73, 26.74], [-3.3, -8.58, 26.88], [-4.06, -5.89, 26.6], [-6.18, -9.56, 25.95], [-2.28, -4.34, 25.69], [0.45, -8.63, 39.04], [-3.54, -10.69, 38.58], [0.34, -5.18, 38.67], [-1.85, -9.05, 37.78], [-4.27, -13.01, 37.66], [-0.37, -7.24, 36.85], [-2.41, -11.27, 36.4], [2.19, -8.06, 36.44], [1.31, -5.58, 36.01], [0.67, -3.05, 35.43], [-4.58, -11.78, 35.12], [-0.85, -6.34, 34.31], [-2.97, -10.17, 34.07], [-5.14, -14.01, 33.78], [-1.34, -8.57, 33.01], [-5.27, -10.87, 32.68], [0.45, -7.0, 32.09], [-4.83, -15.51, 31.64], [-0.4, -4.49, 31.64], [-5.62, -13.07, 31.19], [-3.04, -13.77, 30.59], [-3.97, -11.31, 30.2], [1.4, -7.46, 29.46], [-2.39, -9.71, 29.16], [-6.22, -11.81, 28.95], [-0.86, -8.03, 28.11], [-3.09, -11.9, 27.54], [0.62, -6.24, 27.09], [-0.11, -3.79, 27.01], [-4.49, -14.63, 26.95], [-5.52, -12.24, 26.29], [-0.03, -8.1, 25.33], [-3.85, -11.02, 25.03]], "largest_force_eV_per_A": 0.034}, "notes_on_the_results": {"warnings": ["The joined cell has rearranged, moving an atom of Cu in Cu₆Sn₅ by 1.8 Å, and another search could end elsewhere.", "Alone, the slab of AlP has rearranged, moving an atom of Al by 1.3 Å. Its bare levels are that slab's, and the work is measured against it."]}, "run_times": ["structure search with the learned potential PET-MAD and D3 (211 atoms): 1,191 s on 16 vCPUs (AMD EPYC).", "r²SCAN+rVV10 potentials and edges of a bulk crystal in our DFT code (2 atoms): 12 s on 16 vCPUs (AMD EPYC).", "HSE06 band edges of a bulk crystal in our DFT code (2 atoms): 4 s on 16 vCPUs (AMD EPYC).", "r²SCAN+rVV10 relaxation of a slab in our DFT code, 7 runs (99 to 211 atoms): 77 to 922 s each on 16 vCPUs (AMD EPYC, Intel Xeon).", "r²SCAN+rVV10 single point of a slab in our DFT code, 3 runs (211 atoms): 461 to 974 s each on 60 vCPUs (AMD EPYC, Intel Xeon).", "r²SCAN+rVV10 single point of a slab in our DFT code, 4 runs (99 to 112 atoms): 110 to 496 s each on 16 vCPUs (AMD EPYC, Intel Xeon)."]}